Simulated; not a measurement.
{"formula": "Li2CeBr6", "space_group": "P-31c", "property": "Bader charges", "method": {"name": "r²SCAN+rVV10, with Bader's analysis of the density", "program": "our DFT code", "known_error": "In our tests on over 100 crystals, our DFT code's and VASP's mean charges of an element differed by 0.01 e in the median, and by about 0.3 e at most, in perchlorates, where our DFT code's match a calculation with all the electrons."}, "notes": ["A Bader charge is not an oxidation state: in a salt it's usually smaller, and in an alloy it also counts how the atoms share the space.", "Our own script averages the atoms' charges, and gives any maximum of the density on a bond between two like atoms of a non-metal or metalloid to those atoms.", "The remaining notes are on the crystal's structure and ground state.", "r²SCAN leaves the 4f electron of trivalent Ce at the Fermi level, which can make an insulator a metal. A partly filled 4f shell has several states in r²SCAN, and a calculation can end in one that is up to 0.1 eV per atom above the lowest.", "The gap of a halide in r²SCAN+rVV10 is typically 25 to 35% too narrow, by our tests."], "caution": "The crystal's structure or ground state is in some doubt; see the notes after the results.", "values": {"mean_charges_e": {"Li": 0.91, "Ce": 2.05, "Br": -0.64}, "mean_basin_volumes_Å3": {"Li": 3.9, "Ce": 18.5, "Br": 37.9}}, "structure": {"cell": {"a": 6.841, "c": 12.547}, "sites": [["Li", "2a", 0, 0, 0.25], ["Li", "2c", "1/3", "2/3", 0.25], ["Ce", "2d", "2/3", "1/3", 0.25], ["Br", "12i", 0.005, 0.3332, 0.1267]], "relaxed_in": "r²SCAN+rVV10", "starting_structure": "a guess, made by putting other elements into another crystal's structure, and relaxing or resizing it with learned potentials"}, "ground_state": {"method": "r²SCAN+rVV10", "program": "our DFT code", "energy_above_hull_meV_per_atom": 0, "magnetic_order": "none"}, "notes_on_the_results": {"notes": ["The remaining notes are on the crystal's structure and ground state.", "Its Ce comes out tetravalent, with no moment, which is doubtful in a compound without N, O, F or Cl: in our tests Ce was trivalent in all 30 such compounds that had a gap and a measured structure, though most of their formulas ask for that. So the real crystal, if it exists, may have moments on Ce, and then a narrower gap or none, whatever the method's usual error."]}, "run_times": {"this_property": ["Our DFT code, r²SCAN+rVV10 single point with Bader charges (18 atoms, 75 k-points): 2.0 min on 4 vCPUs (Intel Xeon)."]}}